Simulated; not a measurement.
{"material": "R-3m B₆As(10-11) on P2/c LuTaO₄(010)", "family": "junctions of semiconductors and insulators", "design": {"substrate": "LuTaO4", "film": "B6As", "fit": 1}, "method": "One abrupt interface between two stoichiometric slabs in vacuum, at 0 K, with the film strained to the substrate. Indices are on the axes of each space group's standard setting. Each crystal was relaxed beforehand in r²SCAN+rVV10 in VASP. The learned potential PET-MAD ranked its faces and endings, and with D3 chose the arrangement, and but for magnetic metals and some other magnets set the film's thinning and inner displacements and each slab's far face, which DFT holds as they are. r²SCAN+rVV10 in our DFT code (PAW, 480 eV, dipole correction) relaxed up to 6 Å on each side of the interface, and the same atoms of each slab alone, for up to three pairs of endings. The values are those of the pair with the highest work of separation less the cost of its two cuts, which is the potential's less what the bare slabs gain in DFT. Band edges are those of the unstrained bulk crystals in HSE06, plus any spin–orbit shift from r²SCAN in VASP, lined up by the atoms' potentials in each slab's middle, and followed to the interface along any field there.", "check_against_measurements": {"summary": "The valence offsets were compared with published measurements on 103 pairs, whatever face was measured, and the conduction offsets on 40, many of them derived from measured gaps. They were 0.91 and 0.93 eV off (root mean square). Half of the valence offsets were within 0.38 eV, but 19 missed by over 1 eV, and the worst by 3.9 eV. Sorted afterwards, those with a face that is said to be made neutral by a partly filled plane, or with a warning of a field, did no better than predicting no change, and those with a gap of over 6 eV were about 1.2 eV off. The work and the dipole are unchecked. About a fifth of the library was added after this comparison: most of its magnets, ordered alloys and semimetals, every crystal of over 24 atoms, and those with Pr, Nd or a noble gas.", "properties": {"valence offset": {"bar": "missed, with a mean error in a change of 0.92 eV, against a bar of 0.35 and 1.76 for predicting no change", "least_change_taken_as_resolved": "0.95 eV"}, "conduction offset": {"bar": "missed, with a mean error in a change of 0.70 eV, against a bar of 0.35 and 1.42 for predicting no change", "least_change_taken_as_resolved": "0.95 eV"}}}, "known_limit": "Where our DFT code holds a lanthanide's 4f shell in the core, it uses pslibrary's PAW files with an added f projector. That projector was set by agreement with VASP, so a repeat in VASP isn't wholly independent.", "warnings": ["The 4f electrons of Lu are held in the core, as for a trivalent atom, by pslibrary's PAW files with an added f projector that was set by agreement with VASP.", "Nothing tests how far the two crystals would react in time, or whether this interface could be grown. Other faces, endings or oxygen contents can give very different values."], "caution": "Some of these results are doubtful; see the notes after them.", "substrate": {"formula": "LuTaO4", "space_group": "P2/c", "lattice_lengths_A": [5.021, 5.373, 5.188], "face": "(010)", "cells_in_the_ending": 1, "outer_planes_before_relaxing": "O₂, Lu at 0.8 Å, Ta at 1.2 Å, O₂ at 1.9 Å", "on_the_relaxed_bare_face": "each element's outermost atom lies at a depth of 0.0 Å for O, 1.0 Å for Lu and 1.1 Å for Ta", "hse06_gap_eV": 5.71, "r2scan_rvv10_gap_without_spin_orbit_coupling_eV": 4.63, "spin_orbit_coupling_included": true, "bare_ionisation_energy_eV": 8.84, "bare_electron_affinity_eV": 3.13}, "film": {"formula": "B6As", "space_group": "R-3m", "lattice_lengths_A": [6.13, 6.13, 11.879], "face": "(10-11)", "cells_in_the_ending": 1, "outer_planes_before_relaxing": "As, B₂ at 0.5 Å, B₂ at 1.1 Å, B₄ at 1.9 Å", "on_the_relaxed_bare_face": "each element's outermost atom lies at a depth of 0.0 Å for As and 0.9 Å for B", "note": "The lattice lengths are the unstrained crystal's, and the bare levels the strained film's.", "hse06_gap_eV": 3.39, "r2scan_rvv10_gap_without_spin_orbit_coupling_eV": 2.84, "spin_orbit_coupling_included": true, "bare_ionisation_energy_eV": 7.2, "bare_electron_affinity_eV": 3.8}, "fit": "2 cells of B₆As(10-11) on 2 of LuTaO₄(010), with [01-1-1] along [001], in 51.8 Å² and 208 atoms; the film is strained by +2.5% and −4.9% in the plane and +0.8% along its normal", "values": {"valence_offset_eV": 2.83, "conduction_offset_eV": 0.52, "work_of_separation_J_per_m2": 1.24, "shortest_distance_across_A": 1.48, "interface_dipole_eV": 1.19, "alignment": "staggered (type II), with the lower conduction edge in LuTaO₄ and the higher valence edge in B₆As"}, "standard_errors": {}, "definitions": {"valence_offset_eV": "The film's valence edge less the substrate's.", "conduction_offset_eV": "The film's conduction edge less the substrate's.", "work_of_separation_J_per_m2": "The energy to part the interface into two relaxed slabs, with the film still strained.", "shortest_distance_across_A": "The shortest distance between an atom of the substrate and one of the film.", "interface_dipole_eV": "How far joining raises the film's levels against the substrate's, from where a common vacuum level puts them."}, "search": ["the learned potential PET-MAD, with D3's dispersion, relaxed 32 placings, and has a work of separation of 1.38 J/m² for this one", "LuTaO₄ ends, before relaxing and in one cell of its face, in O₂, Lu at 0.8 Å, Ta at 1.2 Å, O₂ at 1.9 Å", "B₆As ends, before relaxing and in one cell of its face, in As, B₂ at 0.5 Å, B₂ at 1.1 Å, B₄ at 1.9 Å"], "other_endings": [], "bonding": "shortest distance across 1.48 Å (B–O, the film's atom first); contacts within 1.17 times their covalent radii and 0.7 Å of both atoms' shortest: B–O 3.9 per nm² at 1.48–1.50 Å, As–O 1.9 per nm² at 1.90 Å, B–Lu 3.9 per nm² at 2.52–3.13 Å, As–Ta 1.9 per nm² at 2.82 Å, As–Lu 1.9 per nm² at 2.93 Å", "structure": {"cell_A": [[0.528, 5.161, 0.0], [-10.041, 0.0, 0.0], [0.0, 0.0, 56.0]], "symbols": "O O Lu Ta O O O O Ta Lu O O O O Lu Ta O O O O Ta Lu O O O O Lu Ta O O O O Ta Lu O O O O Lu Ta O O O O Ta Lu O O O O Lu Ta O O O O Ta Lu O O O O Lu Ta O O O O Ta Lu O O O O Lu Ta O O O O Ta Lu O O O O Lu Ta O O O O Ta Lu O O As B B B B B B B B B B B B As As B B B B B B B B B B B B As As B B B B B B B B B B B B As As B B B B B B B B B B B B As As B B B B B B B B B B B B As As B B B B B B B B B B B B As As B B B B B B B B B B B B As As B B B B B B B B B B B B As", "substrate_atoms": 96, "positions_from_the_learned_potential_A": [[-3.37, 2.39, 7.59], [-1.39, 0.19, 7.59], [-4.63, 3.87, 8.55], [-2.38, 1.29, 8.68], [-3.71, 0.05, 9.44], [-1.05, 2.53, 9.44], [-0.81, 5.13, 10.26], [-3.42, 2.61, 10.25], [-2.11, 3.87, 10.95], [0.13, 1.29, 11.31], [-0.95, 3.03, 12.13], [-3.28, 4.71, 12.12], [-3.57, 2.11, 13.01], [-1.19, 0.47, 13.01], [-4.62, 3.87, 13.82], [-2.38, 1.29, 14.2], [-3.16, 5.16, 14.91], [-1.07, 2.58, 14.91], [-1.33, 0.0, 15.63], [-3.43, 2.58, 15.63], [-2.11, 3.87, 16.34], [0.13, 1.29, 16.72], [-0.92, 3.05, 17.53], [-3.3, 4.69, 17.53], [-3.57, 2.11, 18.39], [-1.19, 0.47, 18.39], [-4.62, 3.87, 19.2], [-2.38, 1.29, 19.58], [-3.16, 5.16, 20.29], [-1.07, 2.58, 20.29], [-1.33, 0.0, 21.0], [-3.43, 2.58, 21.0], [-2.11, 3.87, 21.71], [0.13, 1.29, 22.09], [-0.92, 3.05, 22.9], [-3.3, 4.69, 22.9], [-3.55, 2.08, 23.78], [-1.17, 0.52, 23.84], [-4.58, 3.83, 24.57], [-2.41, 1.27, 25.02], [-3.08, 5.03, 25.59], [-1.1, 2.63, 25.76], [-1.38, 0.07, 26.53], [-3.48, 2.57, 26.38], [-2.19, 3.87, 27.22], [0.08, 1.47, 27.25], [-0.63, 3.36, 28.46], [-3.27, 4.97, 28.15], [-8.39, 2.39, 7.59], [-6.41, 0.19, 7.59], [0.39, 3.87, 8.55], [-7.4, 1.29, 8.68], [-8.73, 0.05, 9.44], [-6.07, 2.53, 9.44], [-5.83, 5.13, 10.26], [-8.44, 2.61, 10.25], [-7.14, 3.87, 10.95], [-4.89, 1.29, 11.31], [-5.97, 3.03, 12.13], [-8.3, 4.71, 12.12], [-8.59, 2.11, 13.01], [-6.21, 0.47, 13.01], [0.4, 3.87, 13.82], [-7.4, 1.29, 14.2], [-8.18, 5.16, 14.91], [-6.09, 2.58, 14.91], [-6.35, 0.0, 15.63], [-8.45, 2.58, 15.63], [-7.13, 3.87, 16.34], [-4.89, 1.29, 16.72], [-5.94, 3.05, 17.53], [-8.33, 4.69, 17.53], [-8.59, 2.11, 18.39], [-6.21, 0.47, 18.39], [0.4, 3.87, 19.2], [-7.4, 1.29, 19.58], [-8.18, 5.16, 20.29], [-6.09, 2.58, 20.29], [-6.35, 0.0, 21.0], [-8.45, 2.58, 21.0], [-7.13, 3.87, 21.71], [-4.89, 1.29, 22.09], [-5.94, 3.05, 22.9], [-8.33, 4.69, 22.9], [-8.53, 2.13, 23.78], [-6.19, 0.48, 23.87], [0.38, 3.9, 24.56], [-7.37, 1.36, 24.98], [-8.71, 0.1, 25.69], [-6.1, 2.65, 25.82], [-6.36, 0.07, 26.56], [-8.49, 2.75, 26.35], [-7.18, 3.97, 27.12], [-4.99, 1.44, 27.62], [-6.48, 2.99, 28.6], [-8.23, 4.99, 28.27], [-2.35, 1.07, 48.41], [-0.16, 3.21, 47.46], [-9.42, 1.74, 47.39], [-8.52, 3.14, 47.05], [-1.04, 1.8, 47.05], [-1.36, 3.39, 46.19], [0.38, 4.25, 46.17], [-8.24, 1.56, 46.1], [-9.92, 0.74, 46.08], [-1.0, 1.88, 45.29], [-8.59, 3.11, 45.29], [-0.21, 3.3, 44.82], [-9.42, 1.73, 44.59], [-2.4, 1.18, 44.13], [-0.82, 4.39, 43.26], [-9.15, 1.27, 42.85], [-7.78, 4.84, 42.59], [-2.26, 3.7, 42.12], [-9.41, 5.05, 42.12], [-0.26, 1.45, 41.34], [-8.64, 2.27, 41.34], [-1.92, 2.18, 41.19], [-8.33, 3.94, 41.18], [-9.43, 5.09, 40.4], [-2.27, 3.75, 40.4], [-9.19, 1.38, 39.94], [-7.82, 4.94, 39.68], [-0.82, 4.4, 39.26], [0.24, 2.45, 38.38], [-2.8, 1.92, 37.96], [-1.96, 0.32, 37.7], [-1.2, 1.76, 37.24], [-8.35, 3.11, 37.24], [-8.71, 4.68, 36.45], [-2.3, 2.92, 36.46], [-0.86, 0.24, 36.3], [-1.99, 4.58, 36.3], [-8.37, 3.15, 35.52], [-1.22, 1.81, 35.52], [-2.85, 2.02, 35.05], [-2.01, 0.42, 34.79], [0.23, 2.48, 34.38], [-8.76, 0.54, 33.5], [-1.23, 5.14, 33.11], [-0.34, 3.58, 32.82], [0.38, 5.02, 32.35], [-2.02, 3.75, 32.38], [-2.98, 0.11, 31.66], [-1.29, 1.02, 31.66], [-9.31, 3.54, 31.36], [-0.92, 2.7, 31.46], [-2.1, 3.79, 30.66], [0.28, 5.16, 30.64], [-1.99, 0.3, 30.26], [-0.56, 3.81, 29.88], [-8.97, 1.07, 29.68], [-7.11, 3.65, 48.41], [-5.44, 0.63, 47.46], [-4.13, 4.32, 47.39], [-3.76, 0.56, 47.05], [-5.8, 4.38, 47.05], [-6.65, 0.81, 46.19], [-4.91, 1.67, 46.17], [-2.96, 4.14, 46.1], [-4.64, 3.32, 46.08], [-5.76, 4.46, 45.29], [-3.84, 0.53, 45.29], [-5.49, 0.72, 44.82], [-4.13, 4.31, 44.59], [-7.16, 3.76, 44.13], [-6.11, 1.81, 43.26], [-3.86, 3.86, 42.85], [-3.02, 2.26, 42.59], [-7.54, 1.12, 42.12], [-4.65, 2.47, 42.12], [-5.01, 4.03, 41.34], [-3.36, 4.85, 41.34], [-6.67, 4.76, 41.19], [-3.57, 1.36, 41.18], [-4.67, 2.51, 40.4], [-7.56, 1.17, 40.4], [-3.91, 3.96, 39.94], [-3.07, 2.36, 39.68], [-6.11, 1.82, 39.26], [-4.52, 5.04, 38.38], [-7.56, 4.5, 37.96], [-6.72, 2.9, 37.7], [-5.96, 4.34, 37.24], [-3.6, 0.53, 37.24], [-3.95, 2.09, 36.45], [-7.59, 0.34, 36.46], [-5.62, 2.82, 36.3], [-7.27, 2.0, 36.3], [-3.61, 0.57, 35.52], [-5.97, 4.39, 35.52], [-7.61, 4.6, 35.05], [-6.77, 3.0, 34.79], [-4.53, 5.05, 34.4], [-3.47, 3.09, 33.51], [-6.49, 2.57, 33.03], [-5.7, 0.96, 32.86], [-4.87, 2.37, 32.35], [-7.32, 1.19, 32.35], [-7.6, 2.77, 31.48], [-5.92, 3.51, 31.5], [-4.59, 0.8, 31.52], [-6.23, 0.01, 31.46], [-7.29, 1.17, 30.63], [-4.76, 2.28, 30.6], [-6.38, 2.55, 30.04], [-5.69, 0.92, 30.1], [-3.0, 2.34, 29.52]], "relaxed_positions_A": [[-3.37, 2.39, 7.59], [-1.39, 0.19, 7.59], [-4.63, 3.87, 8.55], [-2.38, 1.29, 8.68], [-3.71, 0.05, 9.44], [-1.05, 2.53, 9.44], [-0.81, 5.13, 10.26], [-3.42, 2.61, 10.25], [-2.11, 3.87, 10.95], [0.13, 1.29, 11.31], [-0.95, 3.03, 12.13], [-3.28, 4.71, 12.12], [-3.57, 2.11, 13.01], [-1.19, 0.47, 13.01], [-4.62, 3.87, 13.82], [-2.38, 1.29, 14.2], [-3.16, 5.16, 14.91], [-1.07, 2.58, 14.91], [-1.33, 0.0, 15.63], [-3.43, 2.58, 15.63], [-2.11, 3.87, 16.34], [0.13, 1.29, 16.72], [-0.92, 3.05, 17.53], [-3.3, 4.69, 17.53], [-3.57, 2.11, 18.39], [-1.19, 0.47, 18.39], [-4.62, 3.87, 19.2], [-2.38, 1.29, 19.58], [-3.16, 5.16, 20.29], [-1.07, 2.58, 20.29], [-1.33, 0.0, 21.0], [-3.43, 2.58, 21.0], [-2.11, 3.87, 21.71], [0.13, 1.29, 22.09], [-0.92, 3.05, 22.9], [-3.3, 4.69, 22.9], [-3.57, 2.07, 23.75], [-1.16, 0.51, 23.78], [-4.58, 3.82, 24.57], [-2.41, 1.26, 24.98], [-3.05, 5.0, 25.52], [-1.07, 2.59, 25.71], [-1.3, 0.02, 26.42], [-3.47, 2.56, 26.34], [-2.17, 3.84, 27.18], [0.09, 1.45, 27.2], [-0.57, 3.34, 28.39], [-3.13, 5.06, 28.05], [-8.39, 2.39, 7.59], [-6.41, 0.19, 7.59], [0.39, 3.87, 8.55], [-7.4, 1.29, 8.68], [-8.73, 0.05, 9.44], [-6.07, 2.53, 9.44], [-5.83, 5.13, 10.26], [-8.44, 2.61, 10.25], [-7.14, 3.87, 10.95], [-4.89, 1.29, 11.31], [-5.97, 3.03, 12.13], [-8.3, 4.71, 12.12], [-8.59, 2.11, 13.01], [-6.21, 0.47, 13.01], [0.4, 3.87, 13.82], [-7.4, 1.29, 14.2], [-8.18, 5.16, 14.91], [-6.09, 2.58, 14.91], [-6.35, 0.0, 15.63], [-8.45, 2.58, 15.63], [-7.13, 3.87, 16.34], [-4.89, 1.29, 16.72], [-5.94, 3.05, 17.53], [-8.33, 4.69, 17.53], [-8.59, 2.11, 18.39], [-6.21, 0.47, 18.39], [0.4, 3.87, 19.2], [-7.4, 1.29, 19.58], [-8.18, 5.16, 20.29], [-6.09, 2.58, 20.29], [-6.35, 0.0, 21.0], [-8.45, 2.58, 21.0], [-7.13, 3.87, 21.71], [-4.89, 1.29, 22.09], [-5.94, 3.05, 22.9], [-8.33, 4.69, 22.9], [-8.56, 2.14, 23.75], [-6.19, 0.47, 23.79], [0.36, 3.91, 24.58], [-7.36, 1.35, 24.92], [-8.68, 0.08, 25.62], [-6.09, 2.62, 25.76], [-6.3, 0.02, 26.44], [-8.48, 2.72, 26.32], [-7.15, 3.96, 27.07], [-5.01, 1.38, 27.56], [-6.47, 2.99, 28.54], [-8.22, 5.0, 28.18], [-2.32, 1.09, 48.34], [-0.12, 3.23, 47.39], [-9.39, 1.76, 47.32], [-8.49, 3.16, 46.98], [-1.01, 1.82, 46.98], [-1.33, 3.41, 46.12], [0.41, 4.27, 46.11], [-8.21, 1.58, 46.03], [-9.89, 0.76, 46.02], [-0.97, 1.89, 45.22], [-8.56, 3.13, 45.22], [-0.17, 3.32, 44.75], [-9.38, 1.75, 44.52], [-2.37, 1.2, 44.06], [-0.79, 4.41, 43.2], [-9.11, 1.29, 42.78], [-7.74, 4.86, 42.52], [-2.22, 3.72, 42.06], [-9.38, 5.07, 42.06], [-0.22, 1.47, 41.27], [-8.61, 2.29, 41.28], [-1.88, 2.2, 41.12], [-8.3, 3.96, 41.12], [-9.39, 5.11, 40.34], [-2.24, 3.77, 40.34], [-9.16, 1.39, 39.87], [-7.79, 4.96, 39.61], [-0.79, 4.42, 39.2], [0.27, 2.47, 38.31], [-2.77, 1.94, 37.9], [-1.93, 0.34, 37.64], [-1.17, 1.78, 37.17], [-8.32, 3.13, 37.17], [-8.68, 4.69, 36.39], [-2.27, 2.94, 36.39], [-0.83, 0.26, 36.23], [-1.95, 4.6, 36.23], [-8.33, 3.17, 35.45], [-1.18, 1.83, 35.45], [-2.82, 2.04, 34.99], [-1.98, 0.44, 34.73], [0.27, 2.49, 34.32], [-8.72, 0.55, 33.42], [-1.19, 5.15, 33.04], [-0.31, 3.58, 32.75], [0.42, 5.02, 32.28], [-1.98, 3.76, 32.31], [-2.94, 0.13, 31.58], [-1.26, 1.02, 31.58], [-9.27, 3.54, 31.28], [-0.89, 2.7, 31.38], [-2.07, 3.8, 30.58], [0.31, 5.15, 30.55], [-1.94, 0.29, 30.17], [-0.52, 3.78, 29.8], [-8.92, 1.07, 29.61], [-7.07, 3.67, 48.34], [-5.41, 0.65, 47.39], [-4.1, 4.34, 47.32], [-3.73, 0.58, 46.98], [-5.77, 4.4, 46.98], [-6.62, 0.83, 46.12], [-4.88, 1.69, 46.11], [-2.93, 4.16, 46.03], [-4.6, 3.34, 46.02], [-5.72, 4.48, 45.22], [-3.8, 0.55, 45.22], [-5.46, 0.74, 44.75], [-4.1, 4.33, 44.52], [-7.13, 3.78, 44.06], [-6.07, 1.83, 43.2], [-3.83, 3.87, 42.78], [-2.99, 2.28, 42.52], [-7.51, 1.14, 42.06], [-4.62, 2.49, 42.06], [-4.98, 4.05, 41.27], [-3.33, 4.87, 41.28], [-6.64, 4.78, 41.12], [-3.54, 1.38, 41.12], [-4.64, 2.53, 40.34], [-7.53, 1.18, 40.34], [-3.88, 3.98, 39.87], [-3.03, 2.38, 39.61], [-6.07, 1.84, 39.2], [-4.49, 5.05, 38.31], [-7.53, 4.52, 37.9], [-6.69, 2.92, 37.64], [-5.92, 4.36, 37.17], [-3.56, 0.55, 37.17], [-3.92, 2.11, 36.39], [-7.55, 0.36, 36.39], [-5.58, 2.84, 36.23], [-7.24, 2.02, 36.23], [-3.58, 0.59, 35.45], [-5.94, 4.41, 35.45], [-7.57, 4.62, 34.99], [-6.73, 3.02, 34.73], [-4.49, 5.05, 34.33], [-3.44, 3.1, 33.43], [-6.46, 2.57, 32.98], [-5.65, 0.96, 32.79], [-4.83, 2.38, 32.28], [-7.28, 1.19, 32.28], [-7.56, 2.77, 31.4], [-5.88, 3.52, 31.43], [-4.55, 0.82, 31.44], [-6.19, 0.03, 31.4], [-7.23, 1.18, 30.56], [-4.74, 2.3, 30.53], [-6.35, 2.55, 29.97], [-5.65, 0.91, 29.95], [-3.0, 2.38, 29.44]], "largest_force_eV_per_A": 0.021}, "notes_on_the_results": {"warnings": ["Alone, the slab of B₆As has states deep in its gap, as a face that isn't fully reconstructed does. Its bare levels, the dipole and the work may therefore be far from a real surface's, and so may the line-up where the crystals hardly bond.", "The joined cell has next to no gap in r²SCAN, so the offsets depend on how the states there are filled."]}, "run_times": ["structure search with the learned potential PET-MAD and D3 (208 atoms): 776 s on 16 vCPUs (AMD EPYC).", "r²SCAN+rVV10 potentials and edges of a bulk crystal in our DFT code (12 atoms): 5 s on 16 vCPUs (AMD EPYC).", "HSE06 band edges of a bulk crystal in our DFT code (12 atoms): 39 s on 16 vCPUs (AMD EPYC).", "r²SCAN+rVV10 potentials and edges of a bulk crystal in our DFT code (14 atoms): 6 s on 16 vCPUs (AMD EPYC).", "HSE06 band edges of a bulk crystal in our DFT code (14 atoms): 7 s on 16 vCPUs (AMD EPYC).", "r²SCAN+rVV10 relaxation of a slab in our DFT code, 4 runs (96 to 208 atoms): 396 to 9,203 s each on 16 vCPUs (Intel Xeon).", "r²SCAN+rVV10 single point of a slab in our DFT code, 2 runs (96 to 208 atoms): 111 to 1,841 s each on 16 vCPUs (Intel Xeon).", "r²SCAN+rVV10 relaxation of a slab in our DFT code (112 atoms): 285 s on 16 vCPUs (Intel Xeon).", "r²SCAN+rVV10 single point of a slab in our DFT code (112 atoms): 46 s on 16 vCPUs (Intel Xeon)."]}